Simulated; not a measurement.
{"formula": "Fr3ThF7", "space_group": "Cm", "property": "effective masses", "method": {"name": "r²SCAN without spin–orbit coupling or phonons, as the bare bands' conductivity masses, averaged over each edge's carriers at 300 K", "program": "The DFT code and BoltzTraP2 26.3.1"}, "notes": ["A carrier's mass is the harmonic mean over directions.", "The distance to the next band is the least at one k-point, among the states within 0.1 eV of the edge.", "In reality an actinide's 5f bands are much changed by spin–orbit coupling and by correlation, which are left out, so the figures for any edge that is made of them are only a rough guide.", "Coordinates of k are in the reciprocal axes of the conventional cell.", "The remaining notes are on the crystal's structure and ground state.", "Nearly all the compounds of Fr from which the hull is built are copies of like elements' compounds, so a missing competing phase is likelier than usual.", "The gap of a halide in r²SCAN is typically 25 to 35% too narrow, by our tests.", "With spin–orbit coupling a gap in r²SCAN is usually too narrow, so it needn't be nearer the real one than the gap without."], "caution": "Some of these results are doubtful; see the notes after them.", "structure": {"cell": {"a": 9.647, "b": 9.227, "c": 7.887, "beta": 124.01}, "sites": [["Fr", "2a", 0, 0, 0], ["Fr", "4b", 0.0005, 0.261, 0.5012], ["Th", "2a", 0.4558, 0, 0.9689], ["F", "2a", 0.1659, 0, 0.7677], ["F", "2a", 0.3706, 0, 0.1886], ["F", "2a", 0.6226, 0, 0.8466], ["F", "4b", 0.1269, 0.3293, 0.2037], ["F", "4b", 0.3749, 0.2079, 0.7749]], "relaxed_in": "r²SCAN", "starting_structure": "a guess, made by putting other elements into another crystal's structure, with its cell estimated from like compounds, by learned potentials and a fit to DFT's volumes"}, "values": {"electron_mass_mₑ": 0.51, "electron_masses_by_direction_mₑ": {"along b": 0.47, "at 3° from c": 0.5, "at 3° from the normal to the bc plane": 0.57}, "electron_density_of_states_mass_mₑ": 0.51, "effective_density_of_conduction_states_at_300_K_per_cm3": 9e+18, "conduction_bottom_at": "Γ", "distance_to_the_next_conduction_band_eV": 1.31, "hole_mass_mₑ": 16, "hole_masses_by_direction_mₑ": {"at 13° from [101]": 7.5, "along b": 29, "along [10−1]": 40}, "hole_density_of_states_mass_mₑ": 15, "effective_density_of_valence_states_at_300_K_per_cm3": 1.4e+21, "valence_top_at": "Γ", "distance_to_the_next_valence_band_eV": 0.0}, "ground_state": {"method": "r²SCAN", "program": "dft", "energy_above_hull_meV_per_atom": 4, "magnetic_order": "none"}, "notes_on_the_results": {"notes": ["With spin–orbit coupling the valence top is at a point near k = (0.12, 0, 0.27), so the holes' masses may differ from these."], "on_the_method": {"known_error": "We have no test on bands as narrow as its holes', whose masses depend strongly on the functional, and whose real carriers often hop as small polarons."}}, "run_times": {"this_property": ["r²SCAN single point with band energies, 2 runs (11 atoms, 32 k-points): 16 s (bands at 1 k-point) and 23 s (bands at 54 k-points) on 4 vCPUs (AMD EPYC).", "r²SCAN single point with band energies, 4 runs (11 atoms, 32 k-points): from 27 s (bands at 187 k-points) to 52 s (bands at 320 k-points) on 16 vCPUs, summing to 2.7 min.", "BoltzTraP2, band interpolation and Boltzmann transport (11 atoms, 11 bands, 451 irreducible k-points): 5 s on 4 vCPUs (AMD EPYC).", "Together these used 46 vCPU-minutes."]}}